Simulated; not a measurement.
{"property": "local vibrational modes of a defect", "host": "cubic BN", "formula": "BN", "defect": "N on a site of B", "symbol": "N_B", "charge": "-1", "space_group_of_the_host": "F-43m", "series": ["Local modes of an atom on a site of B in cubic BN", "Local modes of N_B in cubic BN, by charge", "Local modes of N_B(-1) across hosts"], "method": "Every value is calculated by DFT, and not measured, in the plane-wave PAW program VASP 6.6.1, and is in the meta-GGA r²SCAN unless it's under another method's name. The cell has 96 sites, on the lattice of r²SCAN in our DFT code, with one mean-value k-point, a cutoff of 500 eV and the PAW files B_GW and N_GW_new. Its charge has a uniform background, and its forces no correction for that. Each run began with a rough one in PBEsol, from neutral atoms, whose mismatch in charge can set off a BRMIX warning there. The form and spin that it starts from were the lowest at this charge in HSE06, in a search of many sites, shapes and spins in our DFT code, in which this charge is stable for some Fermi levels. That leaves out states whose carrier spreads into the host's bands. Such a search misses a lower form in about 4% of cases. r²SCAN relaxed that start, and moved the light atom (N#1) by ±0.02 Å along three axes. The other force constants began as the perfect supercell's in r²SCAN, with guessed springs for new bonds. Those that a local mode needs were then calculated, by further moves along it, until at least 95% of it lay along calculated moves. That analysis is by our own code. To compare methods, the screened hybrid HSE06 and the GGAs PBEsol and RPBE were each set to relax the defect in that cell, and to move one light atom there along its stiffest axis. All keep that one lattice. Each method's own would change its values. There is no dispersion term, spin–orbit coupling, temperature or zero-point expansion of the lattice.", "lab_check": "For modes of heavier atoms, r²SCAN passed a check against 45 measured lines in semiconductors, with none in an oxide. It found no mode for one. Its harmonic values of the rest were 2.0% off on average and 9% at worst, and its changes between defects in one host were 8% off, with the right sign in 269 of the 270 that were over 3%. HSE06 was about 2% off, and PBEsol and RPBE 3 to 4% too low. Over both H and heavier atoms, 45 isotope shifts were 4.6% off. Most of the measured lines were read in abstracts, reviews and tables, and no mode in a gap of the host's bands was among them.", "known_error": "In 95 defects in oxides, nitrides and other crystals with wide gaps, a cell of about twice this size changed local modes by 0.5% on average and 2.6% at most, but for one that relaxed otherwise. A 2×2×2 k-mesh changed those of about 120 defects by 0.2% on average and 3% at most. Harder PAW files at 950 eV changed 115 defects' modes by 0.5% on average and 7% at most. Moving every atom changed three defects' by at most 0.2%. A mode near a band's edge can count as local in one cell and not in another, and one can be missed if it's weakly localised, above all in a gap, or if it lies mostly on a displaced neighbour. Under 1,000 cm⁻¹ HSE06's values, which come from its forces, are now and then rough. ", "definitions": "A local mode here lies outside the perfect crystal's phonon bands (over 1% above their top, or in a gap and 2.5% clear of them), and has at least 30% of its kinetic energy on the light atoms and their neighbours. The defect's other atoms may have modes of their own, which are given apart, and only where they were calculated and lie over 2% above the bands. The point group is that of the atoms within about 3 Å of the defect, to 0.05 Å. Modes that it makes degenerate are given as one, at their mean, since the cell's shape and its k-points can split them, and can lower the point group too. Wavenumbers are harmonic unless they're called anharmonic, and are for each element's commonest isotope. Whether a mode shows in infrared absorption or Raman scattering isn't calculated. A light atom's force constants and own wavenumbers are with every other atom held, along its three principal axes, and aren't lines of a spectrum. Its quartiles are those of the wavenumbers among which its kinetic energy along that axis is shared once all atoms move. Inside the host's bands these are rough, since they rest mostly on the perfect crystal's force constants, and are no sharp lines. A small v is a vacancy.", "structure_in_r²SCAN": {"shape": "One N lies 0.64 Å from a 4-fold site of B, with 3 N at 1.45 to 1.90 Å.", "point_group": "Cs", "atoms_Å": {"N#1": "0.000 0.000 0.000", "N#2": "-0.597 -0.532 1.213", "N#3": "1.216 -0.529 -0.603", "N#4": "-0.741 1.584 -0.745"}, "largest_force_left_eV/Å": 0.01}, "electrons_in_r²SCAN": {"net_spin_μB": 1, "moments_in_the_atoms'_spheres_μB": {"N#1": 0.39, "N#4": 0.32}, "least_gap_within_one_spin_at_the_k_point_eV": 2.0, "energies_of_other_net_spins_above_it_unrelaxed_eV": {"3 μB": 3.4}}, "top_of_the_host's_phonon_bands_in_r²SCAN": "1312 cm⁻¹, from the force constants of a perfect cell of 216 sites. Those lack the long-range field of the longest longitudinal optical waves, which may lie higher, or in a gap. Without that field a gap among the optical bands can also close, and a mode in it then isn't listed.", "local_modes": "In r²SCAN none was found about N#1, whose motion is shared among the host's own modes, or only weakly localised.", "light_atoms_in_r²SCAN": [{"atom": "N#1", "neighbours_Å": {"N#2": 1.453, "N#3": 1.457}, "angle_between_them_°": 124, "principal_axes": [{"axis": "0.71 0.03 -0.71", "force_constant_eV/Å²": 33.6, "own_wavenumber_cm⁻¹": 808, "quartiles_cm⁻¹": [580, 760, 1020]}, {"axis": "0.50 -0.72 0.47", "force_constant_eV/Å²": 28.8, "own_wavenumber_cm⁻¹": 748, "quartiles_cm⁻¹": [510, 680, 850]}, {"axis": "0.50 0.69 0.53", "force_constant_eV/Å²": 15.8, "own_wavenumber_cm⁻¹": 553, "quartiles_cm⁻¹": [440, 540, 570]}]}], "own_wavenumber_of_N#1_along_its_stiffest_axis": {"by_method_cm⁻¹": {"r²SCAN": 808, "HSE06": 889, "PBEsol": 814, "RPBE": 786}, "methods'_range_as_%_of_their_mean": 12.4}, "bonds_by_method_Å": {"mean from N#1 to N#2 and N#3": {"r²SCAN": 1.455, "HSE06": 1.437, "PBEsol": 1.45, "RPBE": 1.463}}, "host_crystal": {"primitive_cell_Å": ["1.8049 -1.8049 0.0000", "-1.8049 0.0000 -1.8049", "1.8049 1.8049 0.0000"], "supercell_matrices": {"96 sites": [[2, -2, 0], [4, 3, 3], [-2, 1, 3]]}}, "run_times": ["r²SCAN relaxation, force constants and local modes, in VASP, in the small cell (96 atoms): 1,045 s on 16 vCPUs (AMD EPYC).", "HSE06 relaxation and displacements, in VASP, in the small cell (96 atoms): 995 s on 32 vCPUs (AMD EPYC).", "PBEsol relaxation and displacements, in VASP, in the small cell (96 atoms): 255 s on 16 vCPUs (AMD EPYC).", "RPBE relaxation and displacements, in VASP, in the small cell (96 atoms): 178 s on 16 vCPUs (AMD EPYC).", "r²SCAN single point at another spin, in VASP, in the small cell (96 atoms): 108 s on 16 vCPUs (AMD EPYC)."]}